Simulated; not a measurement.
{"series": "Paramagnetic pairs with Si on a site of Ge in rutile GeO₂, at the charge 0", "what_changes": "its partner (a small v is a vacancy)", "about": "These values are gathered from the members' own records, and the series may have further members that aren't given here. A pair of members is compared in the methods that have both. The methods disagree on it if two put it in opposite orders, each by more than any stated margin, and it's otherwise too close to tell if one is within that margin. Signs are counted likewise. A percentage is null where the mean size is within the margin. Agreement between methods doesn't show that they're right.", "quantities": [{"quantity": "the principal hyperfine coupling of ⁷³Ge, for the shell and along the axis where it's largest in HSE06, in MHz", "methods_and_checks": ["These are calculated by DFT in VASP, in HSE06, a dielectric-dependent PBE0, r²SCAN and PBEsol, all at HSE06's static structure, with no spin–orbit coupling. Even in the hybrids, a small isotropic part can be off by tens of per cent or more for that reason, as each record's tests on radicals show. Each cell has one k-point. For the same spin density a coupling goes as 1/S. Against measured couplings, HSE06's median error in size was 7% for nuclei other than transition-metal guests' own, which passed our check, and 39% for those, which missed it: d³ and d⁵ ions were too small, and the d⁷ and d⁸ ions of Co, Ni and Cu too large."], "members": [{"member": "Al_Ge, S = 1/2", "HSE06": 6.53, "DD-PBE0": 6.43, "r²SCAN": 7.48, "PBEsol": 6.67}, {"member": "As_Ge, S = 1/2", "note": "never the lowest charge", "HSE06": -21.7, "DD-PBE0": -21.6, "r²SCAN": -29.0, "PBEsol": -33.7}, {"member": "Ga_Ge, S = 1/2", "HSE06": 4.65, "DD-PBE0": 4.58, "r²SCAN": 5.23, "PBEsol": 4.58}, {"member": "N_O, S = 1/2", "HSE06": 21.4, "DD-PBE0": 21.3, "r²SCAN": 21.0, "PBEsol": 19.9}], "agreement": {"margin": 1.0, "all methods": {"on_each_member's_sign": {"agree": 4, "disagree": 0}, "on_each_pair's_order": {"agree": 6, "disagree": 0}}, "DD-PBE0 against HSE06": {"on_each_member's_sign": {"agree": 4, "disagree": 0}, "on_each_pair's_order": {"agree": 6, "disagree": 0}, "mean_difference": -0.0425, "mean_absolute_difference_as_percent_of_the_mean_size": 0.7, "mean_absolute_difference_in_changes_between_members_as_percent_of_their_mean_size": 0.5}, "r²SCAN against HSE06": {"on_each_member's_sign": {"agree": 4, "disagree": 0}, "on_each_pair's_order": {"agree": 6, "disagree": 0}, "mean_difference": -1.54, "mean_absolute_difference_as_percent_of_the_mean_size": 17.0, "mean_absolute_difference_in_changes_between_members_as_percent_of_their_mean_size": 19.6}, "PBEsol against HSE06": {"on_each_member's_sign": {"agree": 4, "disagree": 0}, "on_each_pair's_order": {"agree": 6, "disagree": 0}, "mean_difference": -3.36, "mean_absolute_difference_as_percent_of_the_mean_size": 25.3, "mean_absolute_difference_in_changes_between_members_as_percent_of_their_mean_size": 28.9}}}, {"quantity": "the principal hyperfine coupling of ¹⁷O, for the shell and along the axis where it's largest in HSE06, in MHz", "methods_and_checks": ["These are calculated by DFT in VASP, in HSE06, a dielectric-dependent PBE0, r²SCAN and PBEsol, all at HSE06's static structure, with no spin–orbit coupling. Even in the hybrids, a small isotropic part can be off by tens of per cent or more for that reason, as each record's tests on radicals show. Each cell has one k-point. For the same spin density a coupling goes as 1/S. Against measured couplings, HSE06's median error in size was 7% for nuclei other than transition-metal guests' own, which passed our check, and 39% for those, which missed it: d³ and d⁵ ions were too small, and the d⁷ and d⁸ ions of Co, Ni and Cu too large."], "members": [{"member": "Al_Ge, S = 1/2", "HSE06": -302.0, "DD-PBE0": -302.0, "r²SCAN": -230.0, "PBEsol": -131.0}, {"member": "As_Ge, S = 1/2", "note": "never the lowest charge", "HSE06": -138.0, "DD-PBE0": -139.0, "r²SCAN": -134.0, "PBEsol": -117.0}, {"member": "Ga_Ge, S = 1/2", "HSE06": -298.0, "DD-PBE0": -298.0, "r²SCAN": -213.0, "PBEsol": -122.0}, {"member": "N_O, S = 1/2", "HSE06": -12.1, "DD-PBE0": -12.0, "r²SCAN": -13.3, "PBEsol": -12.4}], "agreement": {"margin": 1.0, "all methods": {"on_each_member's_sign": {"agree": 4, "disagree": 0}, "on_each_pair's_order": {"agree": 6, "disagree": 0}}, "DD-PBE0 against HSE06": {"on_each_member's_sign": {"agree": 4, "disagree": 0}, "on_each_pair's_order": {"agree": 6, "disagree": 0}, "mean_difference": -0.225, "mean_absolute_difference_as_percent_of_the_mean_size": 0.1, "mean_absolute_difference_in_changes_between_members_as_percent_of_their_mean_size": 0.3}, "r²SCAN against HSE06": {"on_each_member's_sign": {"agree": 4, "disagree": 0}, "on_each_pair's_order": {"agree": 6, "disagree": 0}, "mean_difference": 40.0, "mean_absolute_difference_as_percent_of_the_mean_size": 21.6, "mean_absolute_difference_in_changes_between_members_as_percent_of_their_mean_size": 31.7}, "PBEsol against HSE06": {"on_each_member's_sign": {"agree": 4, "disagree": 0}, "on_each_pair's_order": {"agree": 6, "disagree": 0}, "mean_difference": 91.9, "mean_absolute_difference_as_percent_of_the_mean_size": 49.1, "mean_absolute_difference_in_changes_between_members_as_percent_of_their_mean_size": 65.9}}}]}